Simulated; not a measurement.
{"property": "the binding of an adsorbed atom to a step, and its effect on the step's energy", "crystal": "fcc Pt", "terrace": "(111)", "step": "the B step (close-packed, with a triangular microfacet)", "guest": "S", "series": ["Adsorbed atoms at the B step (close-packed, with a triangular microfacet) on Pt(111), by the guest", "S adsorbed at steps, by the surface and its step"], "method": "Plane-wave PAW DFT in VASP 6.6.1, in r²SCAN+rVV10, PBEsol and RPBE, with the datasets S and Pt (made for PBE), a cutoff of 400 eV and 0.3 eV of first-order Methfessel–Paxton smearing, from which the energies are extrapolated to none. In rVV10, b is 11.95. PBEsol relaxed the atoms, keeping their symmetry, until no force passed 0.019 eV/Å, with rough real-space projectors and 8 k-points in the whole zone. Each method's energy is a single point on that structure, stretched to the method's own bulk lattice, on 16 k-points in PBEsol and as dense a mesh in the others. The runs have no spin. There is no spin–orbit, zero-point or thermal term. No reconstruction was tried, though some real faces and edges have one. The slab is a (332) vicinal face of 81 atoms, about 5 layers thick with its lowest 39 atoms held, whose terraces are 12.8 Å wide. It has one guest in each 8.3 Å along the steps. All sites share that cell and k-mesh, and the single points have a dipole correction.", "definitions": "The guest was relaxed from 4 hollow, bridge and top sites in the terrace's middle, and from 7 at the step: the hollows beside its edge or its foot, which is the lower terrace's first bare row, and the edge's bridges and tops. Of those starts, 3 were stopped after at most 15 steps, while still moving and over 0.5 eV above the lowest at the same place. Starts that ended alike are listed once, and one that slid to a repeat of a terrace's site nearer to a step is left out, though it can lie lower. Up to three sites at each place, within 0.15 eV of its lowest, then had each method's single point. No vibrations were calculated, so some sites may be saddles. Sites under the surface, at kinks or in place of a host's atom weren't tried, and may lie lower. The binding is the lowest energy in the terrace's middle less the lowest at the step, so a positive one means that the guest gathers at steps. The ratio of occupancies is the Boltzmann factor of that alone, for dilute guests in equilibrium. The change in the step's energy is for moving one guest from the terraces to each 8.3 Å of step. Distances are PBEsol's, with the edge and the terrace's plane taken at the unrelaxed sites, and neighbours' coordinates are along the step, across it towards the lower terrace, and up from the terrace. A change in the work function is from the clean slab's, is converged only to about 0.04 eV, and is left out where a run's density hadn't settled enough for that.", "known_errors": "This method missed our check against 30 observations of whether a guest gathers at steps, which asked it to beat always guessing steps. The sign of r²SCAN+rVV10's binding was right in 27 of the 29 that it was run on, and PBEsol's and RPBE's in 28 of 30, exactly as many as by that guess. Every wrong sign was that of a binding within about 0.06 eV of zero, and r²SCAN+rVV10's for Fe in Pt compared unlike magnetic states. The test is weak: only two of the observed guests stay on terraces, several were seen as rows and not as single atoms, and it doesn't test the binding's size. Those counts are for our usual k-mesh. On a denser one, r²SCAN+rVV10's binding of S on Cu(100) goes from just under zero to 0.02 eV, which makes that sign wrong too. The cell's size is the largest numerical error that we found. In PBEsol tests of guests on Cu, Mo and Ru, terraces about 1.5 times as wide moved the binding by 0.01 to 0.12 eV, which is 5 to 40% of those over 0.1 eV. From five to seven layers, that of Cu in Mo ranged from 0.30 to 0.35 eV. From five to eight, that of In in Cu fell from 0.13 to 0.09 eV, though on a denser k-mesh only from 0.11 to 0.10. Denser meshes moved four guests' bindings by at most 0.02 eV (17%), but that of S on a thinner slab of Cu(100) from 0.03 to 0.06 eV. For 40 guests on Cu and Ag that we chose for their sensitivity to the mesh, one 1.4 times as dense each way as our usual one moved the bindings by a median of 0.03 eV and by at most 0.05 eV, and those over 0.1 eV by 4 to 30%. On Al, a mesh 1.7 times as dense each way as our usual one moved them by up to 0.05 eV, which took that of Ag from 0.25 to 0.20 eV (20%). Relaxing in each method moved those of In and O on Cu, which have no spin, by under 0.01 eV (5%). In r²SCAN+rVV10 it lowered that of Mo in Cu, whose moment differs between methods, by 0.03 eV (19%). Randomly moved starts found no lower site in four cases.", "binding_to_the_step_eV": {"r²SCAN+rVV10": 0.13, "PBEsol": 0.18, "RPBE": 0.18}, "agreement": "The methods agree on its sign, and their range is 33% of their mean.", "lowest_at_the_step": {"r²SCAN+rVV10": "site 3", "PBEsol": "site 3", "RPBE": "site 3"}, "check_of_the_k_mesh": "On the relaxations' mesh, which is about 1.5 times as coarse each way, PBEsol's binding changes by -4 meV (2%), and its energies relative to the terrace by up to 4 meV. The values' own mesh usually errs by much less.", "log10_of_the_ratio_of_the_best_step_site's_occupancy_to_the_best_terrace_site's": {"25 °C": {"r²SCAN+rVV10": 2.1, "PBEsol": 3.0, "RPBE": 3.1}, "200 °C": {"r²SCAN+rVV10": 1.4, "PBEsol": 1.9, "RPBE": 1.9}, "400 °C": {"r²SCAN+rVV10": 1.0, "PBEsol": 1.3, "RPBE": 1.4}}, "change_in_the_step's_energy_at_this_coverage_meV_per_ang": {"r²SCAN+rVV10": -15, "PBEsol": -22, "RPBE": -21}, "clean_step_energy_from_thicker_slabs_meV_per_ang": {"r²SCAN+rVV10": 89, "PBEsol": 101, "RPBE": 55}, "sites": [{"site": 1, "place": "on the terrace, in an fcc hollow", "nearest_atoms": "3 Pt of the terrace at 2.25 to 2.26 Å", "above_the_terrace's_plane_ang": 1.56, "energy_relative_to_the_lowest_on_the_terrace_eV": {"r²SCAN+rVV10": 0.0, "PBEsol": 0.0, "RPBE": 0.0}, "change_in_the_work_function_eV": {"PBEsol": -0.16}, "neighbours_from_the_guest_ang": ["Pt 0.00 -1.68 -1.50", "Pt 1.47 0.78 -1.53", "Pt -1.47 0.78 -1.53"]}, {"site": 2, "place": "on the terrace, in an hcp hollow", "nearest_atoms": "3 Pt of the terrace at 2.25 to 2.26 Å", "above_the_terrace's_plane_ang": 1.62, "energy_above_this_place's_lowest_in_the_relaxations_eV": {"PBEsol": 0.18}}, {"site": 3, "place": "at the step, in an fcc hollow", "nearest_atoms": "2 Pt of the edge at 2.25 Å and 1 Pt of the terrace at 2.27 Å", "beyond_the_edge_ang": -0.84, "above_the_edge_ang": 1.5, "energy_relative_to_the_lowest_on_the_terrace_eV": {"r²SCAN+rVV10": -0.13, "PBEsol": -0.18, "RPBE": -0.18}, "change_in_the_work_function_eV": {"PBEsol": -0.09}, "neighbours_from_the_guest_ang": ["Pt 1.47 0.69 -1.55", "Pt -1.47 0.69 -1.55", "Pt 0.00 -1.75 -1.46"]}, {"site": 4, "place": "at the step, in an hcp hollow", "nearest_atoms": "1 Pt of the edge at 2.25 Å and 2 Pt of the terrace at 2.26 Å", "beyond_the_edge_ang": -1.64, "above_the_edge_ang": 1.56, "energy_above_this_place's_lowest_in_the_relaxations_eV": {"PBEsol": 0.27}}, {"site": 5, "place": "at the step", "nearest_atoms": "2 Pt of the edge at 2.25 Å and 1 Pt of the foot at 2.30 Å", "beyond_the_edge_ang": 1.47, "above_the_edge_ang": 0.08, "energy_above_this_place's_lowest_in_the_relaxations_eV": {"PBEsol": 0.41}}, {"site": 6, "place": "at the step, in an fcc hollow", "nearest_atoms": "2 Pt of the terrace at 2.26 Å and 1 Pt of the foot at 2.29 Å", "beyond_the_edge_ang": 2.55, "above_the_edge_ang": -0.63, "energy_above_this_place's_lowest_in_the_relaxations_eV": {"PBEsol": 0.5}}, {"site": 7, "place": "at the step", "nearest_atoms": "1 Pt of the edge at 2.11 Å", "beyond_the_edge_ang": 0.94, "above_the_edge_ang": 1.77, "energy_above_this_place's_lowest_in_the_relaxations_eV": {"PBEsol": 2.13}}], "clean_slab_in_PBEsol": {"work_function_eV": 5.62, "atom_of_the_terrace": {"neighbours_within_3.3_ang": 9, "filled_d_states'_centre_relative_to_the_Fermi_level_eV": -2.84}, "atom_of_the_foot": {"neighbours_within_3.3_ang": 11, "filled_d_states'_centre_relative_to_the_Fermi_level_eV": -3.02}, "atom_of_the_edge": {"neighbours_within_3.3_ang": 7, "filled_d_states'_centre_relative_to_the_Fermi_level_eV": -2.65}}, "bulk_lattices_ang": {"r²SCAN+rVV10": {"a": 3.935}, "PBEsol": {"a": 3.917}, "RPBE": {"a": 3.991}}, "doubts": ["This metal is nearly magnetic, and spin wasn't tried, so r²SCAN+rVV10's values may not be of its lowest state."], "run_times": ["r²SCAN+rVV10 fit of a bulk lattice, in VASP (1 atoms): 153 s on 16 vCPUs (AMD EPYC).", "PBEsol fit of a bulk lattice, in VASP (1 atoms): 38 s on 16 vCPUs (AMD EPYC).", "RPBE fit of a bulk lattice, in VASP (1 atoms): 43 s on 16 vCPUs (AMD EPYC).", "PBEsol relaxation of a slab, in VASP (27 atoms): 990 s on 16 vCPUs (AMD EPYC).", "PBEsol relaxation of a slab, in VASP, 8 runs (82 atoms): 813 to 1,770 s each on 32 vCPUs (AMD EPYC, Intel Xeon).", "PBEsol relaxation of a slab, in VASP, which ended unfinished, 4 runs (82 atoms): 1,661 to 3,040 s each on 32 vCPUs (AMD EPYC, Intel Xeon).", "PBEsol single point of a slab, in VASP, 3 runs (81 to 82 atoms): 1,264 to 1,676 s each on 32 vCPUs (AMD EPYC, Intel Xeon).", "r²SCAN+rVV10 single point of a slab, in VASP, 2 runs (82 atoms): 2,449 to 2,625 s each on 32 vCPUs (AMD EPYC).", "RPBE single point of a slab, in VASP, 2 runs (82 atoms): 1,459 to 1,532 s each on 32 vCPUs (AMD EPYC)."]}